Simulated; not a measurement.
{"formula": "LiCl·2H2O", "space_group": "P2_1/c", "property": "Bader charges", "method": {"name": "r²SCAN+rVV10, with Bader's analysis of the density", "program": "our DFT code", "known_error": "In our tests on over 100 crystals, our DFT code's and VASP's mean charges of an element differed by 0.01 e in the median, and by about 0.3 e at most, in perchlorates, where our DFT code's match a calculation with all the electrons."}, "notes": ["A Bader charge is not an oxidation state: in a salt it's usually smaller, and in an alloy it also counts how the atoms share the space.", "Our own script averages the atoms' charges, and gives any maximum of the density on a bond between two like atoms of a non-metal or metalloid to those atoms.", "The remaining notes are on the crystal's structure and ground state.", "The gap in r²SCAN+rVV10 is typically 20 to 30% too narrow, by our tests."], "structure": {"cell": {"a": 6.054, "b": 9.253, "c": 6, "beta": 114.37}, "sites": [["Li", "4e", 0.0063, 0.1618, 0.4585], ["O", "4e", 0.1883, 0.6935, 0.8154], ["O", "4e", 0.2134, 0.0106, 0.7117], ["H", "4e", 0.2054, 0.5948, 0.765], ["H", "4e", 0.2384, 0.0453, 0.8746], ["H", "4e", 0.3536, 0.7196, 0.9231], ["H", "4e", 0.3742, 0.5156, 0.2239], ["Cl", "4e", 0.289, 0.1267, 0.222]], "relaxed_in": "r²SCAN+rVV10", "starting_structure": "a guess, made by putting other elements into another crystal's structure, and relaxing or resizing it with learned potentials"}, "values": {"mean_charges_e": {"Li": 0.91, "O": -1.27, "H": 0.6, "Cl": -0.79}, "mean_basin_volumes_Å3": {"Li": 3.2, "O": 17.0, "H": 2.2, "Cl": 30.6}}, "ground_state": {"method": "r²SCAN+rVV10", "program": "our DFT code", "energy_above_hull_meV_per_atom": 0, "magnetic_order": "none"}, "run_times": {"this_property": ["Our DFT code, r²SCAN+rVV10 single point with Bader charges (32 atoms, 120 k-points): 9 s on 16 vCPUs (Intel Xeon)."]}}